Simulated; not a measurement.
{"title": "Diffusion of Rh through WC, as an interstitial", "series": ["Guests in WC, between the sites", "Rh in conducting carbides, between the sites"], "method": "Plane-wave PAW DFT in our DFT code, in a neutral periodic cell of the ideal crystal, of fixed size, at 0 K, with no zero-point energy or spin–orbit coupling. The learned potential PET-OMat-S 1.0 proposed starting structures, and gives none of the values. r²SCAN relaxed them with quicker settings: a 2×2×2 k-mesh, a smearing of 0.2 eV, coarser grids, larger cores for a host's late metals, and plane waves that fade out around 390 eV. r²SCAN's energies are single points at those structures, on a 6×6×6 mesh (interpolated from a coarser one) with that cutoff at 450 eV and a search for lower electronic and magnetic states, and are extrapolated from a smearing of 0.1 eV to none. PBEsol, RPBE and optB86b-vdW gave single points on the coarse mesh, with spin only where r²SCAN has moments and with those structures stretched to each one's own lattice, and take r²SCAN's correction for the mesh.", "search": "The potential found 15 forms and tried 80 paths between them. r²SCAN then made 17 relaxations, screened the saddles that could matter by single points, and made 8 climbing-image elastic bands, from bent starts. No saddle's vibrations were calculated. The search lets the guest push out a host atom that stays near, but adds no other defect to the ideal crystal. This is diffusion through the perfect lattice, while in a real film grain boundaries are often much faster.", "definitions": "The migration barrier is the highest saddle of the lowest path found on which the guest can travel without end, over the defect's lowest form. The highest saddle over the guest's own element is the solution energy plus the barrier. The guest comes from face-centred cubic Rh. The host's formation energy takes its carbon from diamond. A relaxation volume is by how much the defect would swell the crystal at a fixed shape (which the bulk modulus also assumes), and directions are on the conventional cell's three axes.", "known_errors": "Interstitials' barriers in compounds haven't been checked against measurements. In tests, a final mesh 1.6 times as dense moved 9 barriers by 0.01 eV on average (0.4% of their size, and 0.03 eV at most), and 21 vacancies' formation energies by 0.03 eV on average (1.4% of their size, and 0.13 eV at most). Cells of twice the size moved 14 barriers by 0.09 eV on average (3.0% of their size, and 0.39 eV at most), and 12 vacancies' formation energies by 0.07 eV on average (2.3% of their size, and 0.29 eV at most). VASP in our DFT code's place moved 7 barriers by 0.01 eV on average (0.3% of their size, and 0.02 eV at most), and 4 vacancies' formation energies by 0.01 eV on average (0.3% of their size, and 0.02 eV at most). The search can miss a lower path or form. Of 53 routes that a test searched again, twice as hard and with other potentials, 4 ended with a saddle or a resting form over 0.1 eV lower, and 2 with one that much higher, by up to 23% of the barrier. ", "host": {"name": "WC", "structure": "WC type", "space_group": "P-6m2 (187)", "r²SCAN lattice constants, Å": [2.913, 2.913, 2.836], "r²SCAN bulk modulus, GPa": 404, "supercell": "128 sites, at least 11.34 Å from their images", "formation energy, eV per atom": {"r²SCAN": -0.23, "PBEsol": -0.25, "RPBE": -0.2, "optB86b-vdW": -0.25}, "r²SCAN mean Bader charges, e": {"W": 1.49, "C": -1.49}, "r²SCAN chemical potentials, in eV from the pure elements'": {"W-rich": {"W": 0.0, "C": -0.46}, "C-rich": {"W": -0.46, "C": 0.0}}}, "values": {"migration barrier, eV": {"r²SCAN": 1.25, "PBEsol": 0.92, "RPBE": 1.11, "optB86b-vdW": 1.05}, "solution energy, eV": {"r²SCAN": 10.68, "PBEsol": 10.66, "RPBE": 10.29, "optB86b-vdW": 10.54}, "highest saddle over the guest's own element, eV": {"r²SCAN": 11.93, "PBEsol": 11.59, "RPBE": 11.4, "optB86b-vdW": 11.59}, "directions": "That barrier is for travel within the (0 0 1) plane or any equivalent.", "migration barrier in all three dimensions (an upper bound), eV": {"r²SCAN": 3.69, "PBEsol": 3.77, "RPBE": 3.65, "optB86b-vdW": 3.66}, "agreement": "r²SCAN, PBEsol, RPBE and optB86b-vdW put the migration barrier from 0.92 to 1.25 eV, a spread of 26% of r²SCAN's value."}, "rates": {"about": "Each is log₁₀ of a rate in s⁻¹, as ν exp(−E/kT) with that functional's energy. ν is 4 THz, the frequency in a sine-shaped well of the limiting hop's r²SCAN height, length and mass. That leaves out the entropy and the number of equivalent hops, which can add two or more decades, and an error of 0.1 eV is 0.75 decades at 400 °C.", "one interstitial's passages over the highest saddle": {"100 °C": {"r²SCAN": -4.3, "PBEsol": 0.1, "RPBE": -2.4, "optB86b-vdW": -1.6}, "400 °C": {"r²SCAN": 3.2, "PBEsol": 5.7, "RPBE": 4.3, "optB86b-vdW": 4.7}, "800 °C": {"r²SCAN": 6.7, "PBEsol": 8.3, "RPBE": 7.4, "optB86b-vdW": 7.7}}}, "the lowest form, in r²SCAN": {"form": "The guest lies off the sites, 1.56 Å from the nearest.", "guest's nearest atoms' distances, Å": {"C": [1.9, 1.95, 2.0], "W": [2.33, 2.33, 2.41, 2.41, 2.46, 2.46]}, "guest's Bader charge, e": -0.59, "guest's Bader volume, Å³": 11.7, "guest's moment, μB": 0.0, "relaxation volume, Å³": 21.7, "atoms around the guest (x y z from it, Å)": "C 1.81 0.58 0.00; C -1.82 0.68 0.00; C -0.10 -1.99 0.00; W -0.12 1.73 1.56; W -0.12 1.73 -1.56; W 1.55 -1.07 1.51; W 1.55 -1.07 -1.51; W -1.66 -1.05 1.48; W -1.66 -1.05 -1.48; C -0.08 3.25 0.00; C 1.41 0.72 -2.84; C 1.41 0.72 2.84; C -1.56 0.72 2.85; C -1.56 0.72 -2.85; C -0.06 -1.84 -2.84; C -0.06 -1.84 2.84; C 2.90 -1.86 0.00"}, "the highest saddle, in r²SCAN": {"on a hop in which": "an atom of C moves 2.0 Å and the guest moves 1.69 Å", "guest's nearest atoms' distances, Å": {"C": [2.06, 2.12, 2.12], "W": [2.33, 2.33, 2.37, 2.37]}, "guest's Bader charge, e": -0.52, "guest's Bader volume, Å³": 12.8, "guest's moment, μB": 0.0, "relaxation volume, Å³": 19.3, "atoms around the guest (x y z from it, Å)": "C -0.70 1.93 0.00; C 0.50 -2.06 0.00; C 2.05 0.54 0.00; W -1.10 -1.33 -1.57; W -1.11 -1.33 1.57; W 0.65 1.55 -1.67; W 0.65 1.55 1.67; W 1.97 -1.17 -1.42; W 1.97 -1.17 1.43; C -0.99 0.54 -2.87; C -0.99 0.54 2.87; C 0.42 3.07 0.00; W -2.40 1.41 -1.41; W -2.40 1.41 1.41; C -2.47 -2.03 0.00"}, "path": {"about": "Energies here are r²SCAN's with the quicker settings, over form A, which is the lowest with the final ones. These hops can be repeated without end, and each round advances the guest by 2.91 Å along [1 0 0] on average.", "forms": {"A": {"energy, eV": 0.0, "form": "The guest lies off the sites, 1.56 Å from the nearest."}, "B": {"energy, eV": 0.39, "form": "The guest is on a site of C, 0.35 Å from its centre. An atom of C (2.0 Å from the guest) lies off the sites, 1.6 Å from an atom of C."}}, "hops": [{"from": "A", "to": "B", "in which": "an atom of C moves 2.02 Å and the guest moves 1.37 Å", "top, eV": 1.14}, {"from": "B", "to": "A", "in which": "an atom of C moves 2.0 Å and the guest moves 1.69 Å", "top, eV": 1.14}]}, "run_times": ["r²SCAN relaxation of the perfect supercell, in our DFT code (128 atoms): 47 s on 16 vCPUs (AMD EPYC).", "r²SCAN single points at the full cutoff, on the fine mesh with a search for lower electronic states, and on the coarse mesh, in our DFT code (128 atoms): 473 s on 16 vCPUs (AMD EPYC).", "single points in PBEsol, RPBE, optB86b-vdW, in our DFT code (128 atoms): 138 s on 8 vCPUs (AMD EPYC).", "relaxations of a reference crystal or molecule in each functional, in our DFT code, 8 runs (1 to 8 atoms): 5 to 17 s each on 8 vCPUs (AMD EPYC).", "a search for forms and paths with the learned potential PET-OMat-S 1.0, which only proposes structures (129 atoms): 2,200 s on 8 vCPUs (Intel Xeon).", "a stretch of the search for the lowest path, which is many r²SCAN relaxations and elastic bands, in our DFT code (129 atoms): 292 s on one H100.", "r²SCAN single points at the full cutoff, on the fine mesh with a search for lower electronic states, and on the coarse mesh, in our DFT code, 4 runs (129 atoms): 29 to 35 s each on one H100.", "single points in PBEsol, RPBE, optB86b-vdW, in our DFT code (129 atoms): 35 s on one H100."]}